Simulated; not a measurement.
{"material": "Fm-3m CeO₂(110) on Pm-3m SrTiO₃(110)", "family": "junctions of semiconductors and insulators", "design": {"substrate": "SrTiO3", "film": "CeO2", "fit": 1}, "method": "One abrupt interface between two stoichiometric slabs in vacuum, at 0 K, with the film strained to the substrate. Each crystal was relaxed beforehand in r²SCAN+rVV10 in VASP. The learned potential PET-MAD ranked its faces and endings, and with D3 chose the arrangement, and but for a ferromagnet set the film's thinning and inner displacements and each slab's far face, which DFT holds as they are. r²SCAN+rVV10 in our DFT code (PAW, 480 eV, dipole correction) relaxed up to 6 Å on each side of the interface, and the same atoms of each slab alone, for up to three pairs of endings. The values are those of the pair with the highest work of separation less what its two cuts cost in the potential. Band edges are those of the unstrained bulk crystals in HSE06, plus any spin–orbit shift from r²SCAN in VASP, lined up by the atoms' potentials in each slab's middle, and followed to the interface along any field there.", "check_against_measurements": {"summary": "The valence offsets were compared with published measurements on 103 pairs, whatever face was measured, and the conduction offsets on 40, many of them derived from measured gaps. They were 0.91 and 0.93 eV off (root mean square). Half of the valence offsets were within 0.38 eV, but 19 missed by over 1 eV, and the worst by 3.9 eV. Sorted afterwards, those with a face that is said to be made neutral by a partly filled plane, or with a warning of a field, did no better than predicting no change, and those with a gap of over 6 eV were about 1.2 eV off. The work and the dipole are unchecked. About a fifth of the library was added after this comparison: most of its magnets, ordered alloys and semimetals, every crystal of over 24 atoms, and those with Pr, Nd or a noble gas.", "properties": {"valence offset": {"bar": "missed, with a mean error in a change of 0.92 eV, against a bar of 0.35 and 1.76 for predicting no change", "least_change_taken_as_resolved": "0.95 eV"}, "conduction offset": {"bar": "missed, with a mean error in a change of 0.70 eV, against a bar of 0.35 and 1.42 for predicting no change", "least_change_taken_as_resolved": "0.95 eV"}}}, "known_limit": "An outer plane is only partly filled on SrTiO₃(110) (which keeps O of a plane of O₂). Such a face's bare levels may be far from a real surface's, and so may the line-up where the crystals hardly bond. The comparison with measurements didn't count these among its partly filled polar planes.", "warnings": ["Nothing tests whether the two crystals would react, or whether this interface could be grown. Other faces, endings or oxygen contents can give very different values."], "substrate": {"formula": "SrTiO3", "space_group": "Pm-3m", "lattice_lengths_A": [3.902, 3.902, 3.902], "face": "(110)", "cells_in_the_ending": 1, "outer_planes_before_relaxing": "O, SrTiO at 1.4 Å, O₂ at 2.8 Å", "hse06_gap_eV": 3.34, "spin_orbit_coupling_included": true, "bare_ionisation_energy_eV": 7.16, "bare_electron_affinity_eV": 3.83}, "film": {"formula": "CeO2", "space_group": "Fm-3m", "lattice_lengths_A": [5.422, 5.422, 5.422], "face": "(110)", "cells_in_the_ending": 1, "outer_planes_before_relaxing": "CeO₂, CeO₂ at 1.9 Å", "hse06_gap_eV": 3.48, "spin_orbit_coupling_included": true, "bare_ionisation_energy_eV": 6.15, "bare_electron_affinity_eV": 2.67}, "fit": "1 cell of CeO₂(110) on 1 of SrTiO₃(110), with [1-10] along [001], in 21.5 Å² and 65 atoms; the film is strained by +1.8% and +1.8% in the plane and −1.4% along its normal", "values": {"valence_offset_eV": -0.01, "conduction_offset_eV": 0.13, "work_of_separation_J_per_m2": 1.27, "shortest_distance_across_A": 2.27, "interface_dipole_eV": -1.03, "alignment": "between types I and II, as the two valence edges are nearly level"}, "standard_errors": {}, "definitions": {"valence_offset_eV": "The film's valence edge less the substrate's.", "conduction_offset_eV": "The film's conduction edge less the substrate's.", "work_of_separation_J_per_m2": "The energy to part the interface into two relaxed slabs, with the film still strained.", "shortest_distance_across_A": "The shortest distance between an atom of the substrate and one of the film.", "interface_dipole_eV": "How far joining raises the film's levels against the substrate's, from where a common vacuum level puts them."}, "search": ["the learned potential PET-MAD, with D3's dispersion, relaxed 32 placings, and has a work of separation of 1.45 J/m² for this one", "SrTiO₃ ends, before relaxing and in one cell of its face, in O, SrTiO at 1.4 Å, O₂ at 2.8 Å", "CeO₂ ends, before relaxing and in one cell of its face, in CeO₂, CeO₂ at 1.9 Å"], "other_endings": [], "bonding": "shortest distance across 2.27 Å (Ce–O, the film's atom first); contacts within 1.17 times their covalent radii and 0.7 Å of both atoms' shortest: Ce–O 4.6 per nm² at 2.27 Å, O–Sr 9.3 per nm² at 2.62–2.73 Å", "structure": {"cell_A": [[3.902, 0.0, 0.0], [0.0, 5.518, 0.0], [0.0, 0.0, 51.2]], "symbols": "O Sr Ti O O O Sr Ti O O O Sr Ti O O O Sr Ti O O O Sr Ti O O O Sr Ti O O O Sr Ti O O Ce O O Ce O O Ce O O Ce O O Ce O O Ce O O Ce O O Ce O O Ce O O Ce O O", "substrate_atoms": 35, "positions_from_the_learned_potential_A": [[1.95, 4.44, 6.83], [0.0, 0.07, 7.91], [1.95, 3.03, 7.86], [0.0, 2.6, 7.73], [1.95, 1.2, 9.15], [1.95, 3.96, 9.41], [0.0, 2.79, 10.68], [1.95, 0.07, 10.63], [0.0, 5.5, 10.64], [1.95, 4.14, 12.03], [1.95, 1.38, 12.03], [0.0, 0.0, 13.41], [1.95, 2.76, 13.41], [0.0, 2.76, 13.41], [1.95, 1.38, 14.79], [1.95, 4.14, 14.79], [0.0, 2.76, 16.16], [1.95, 0.0, 16.16], [0.0, 0.0, 16.16], [1.95, 4.14, 17.54], [1.95, 1.38, 17.54], [0.0, 0.0, 18.92], [1.95, 2.76, 18.92], [0.0, 2.76, 18.92], [1.96, 1.44, 20.43], [1.96, 4.2, 20.19], [3.88, 2.8, 21.5], [1.88, 0.01, 21.77], [0.02, 5.5, 21.64], [1.95, 3.77, 22.71], [1.97, 0.88, 23.45], [0.01, 5.48, 25.22], [1.89, 2.72, 24.13], [0.02, 2.5, 24.25], [1.97, 3.95, 25.52], [0.02, 0.28, 44.24], [1.97, 4.5, 44.37], [1.96, 1.56, 44.37], [1.97, 3.04, 42.67], [0.02, 1.66, 42.54], [0.02, 4.43, 42.54], [0.02, 0.29, 40.6], [1.97, 4.43, 40.65], [1.97, 1.66, 40.66], [1.97, 3.05, 38.78], [0.02, 1.67, 38.78], [0.02, 4.43, 38.78], [0.02, 0.29, 36.89], [1.97, 4.43, 36.89], [1.97, 1.67, 36.89], [1.97, 3.05, 35.0], [0.02, 1.67, 35.0], [0.02, 4.43, 35.0], [0.02, 0.29, 33.11], [1.97, 4.43, 33.11], [1.97, 1.67, 33.11], [1.97, 3.05, 31.27], [0.02, 1.67, 31.23], [0.02, 4.42, 31.23], [0.02, 0.28, 29.28], [1.97, 4.43, 29.37], [1.97, 1.65, 29.35], [1.97, 3.05, 27.61], [0.02, 1.63, 27.35], [0.02, 4.34, 27.56]], "relaxed_positions_A": [[1.95, 4.44, 6.83], [0.0, 0.07, 7.91], [1.95, 3.03, 7.86], [0.0, 2.6, 7.73], [1.95, 1.2, 9.15], [1.95, 3.96, 9.41], [0.0, 2.79, 10.68], [1.95, 0.07, 10.63], [0.0, 5.5, 10.64], [1.95, 4.14, 12.03], [1.95, 1.38, 12.03], [0.0, 0.0, 13.41], [1.95, 2.76, 13.41], [0.0, 2.76, 13.41], [1.95, 1.38, 14.79], [1.95, 4.14, 14.79], [0.0, 2.76, 16.16], [1.95, 0.0, 16.16], [0.0, 0.0, 16.16], [1.95, 4.14, 17.54], [1.95, 1.38, 17.54], [0.0, 0.0, 18.92], [1.95, 2.76, 18.92], [0.0, 2.76, 18.92], [1.96, 1.44, 20.43], [1.96, 4.2, 20.2], [3.89, 2.79, 21.51], [1.89, 0.01, 21.76], [0.02, 5.51, 21.64], [1.95, 3.76, 22.7], [1.97, 0.85, 23.47], [0.01, 5.46, 25.19], [1.92, 2.72, 24.13], [0.01, 2.52, 24.23], [1.96, 3.93, 25.52], [0.02, 0.29, 44.27], [1.97, 4.5, 44.4], [1.96, 1.57, 44.4], [1.97, 3.05, 42.7], [0.02, 1.67, 42.57], [0.02, 4.43, 42.57], [0.02, 0.29, 40.63], [1.97, 4.44, 40.68], [1.97, 1.66, 40.68], [1.97, 3.05, 38.81], [0.02, 1.68, 38.81], [0.02, 4.43, 38.81], [0.02, 0.3, 36.92], [1.97, 4.44, 36.92], [1.97, 1.67, 36.92], [1.97, 3.05, 35.03], [0.02, 1.68, 35.03], [0.02, 4.43, 35.03], [0.02, 0.3, 33.14], [1.97, 4.44, 33.14], [1.97, 1.67, 33.14], [1.97, 3.06, 31.28], [0.02, 1.68, 31.25], [0.02, 4.43, 31.26], [0.02, 0.29, 29.29], [1.97, 4.45, 29.39], [1.97, 1.67, 29.36], [1.97, 3.07, 27.62], [0.02, 1.63, 27.33], [0.02, 4.35, 27.57]], "largest_force_eV_per_A": 0.017}, "run_times": ["structure search with the learned potential PET-MAD and D3 (65 atoms): 174 s on 16 vCPUs (AMD EPYC).", "r²SCAN+rVV10 potentials and edges of a bulk crystal in our DFT code (5 atoms): 4 s on 16 vCPUs (AMD EPYC).", "HSE06 band edges of a bulk crystal in our DFT code (5 atoms): 5 s on 16 vCPUs (Intel Xeon).", "r²SCAN+rVV10 potentials and edges of a bulk crystal in our DFT code (3 atoms): 14 s on 16 vCPUs (AMD EPYC).", "HSE06 band edges of a bulk crystal in our DFT code (3 atoms): 74 s on 16 vCPUs (AMD EPYC).", "r²SCAN+rVV10 relaxation of a slab in our DFT code, 2 runs (30 to 65 atoms): 180 to 909 s each on 16 vCPUs (AMD EPYC).", "r²SCAN+rVV10 single point of a slab in our DFT code, 2 runs (30 to 65 atoms): 56 to 316 s each on 16 vCPUs (AMD EPYC).", "r²SCAN+rVV10 relaxation of a slab in our DFT code (35 atoms): 27 s on 16 vCPUs (AMD EPYC).", "r²SCAN+rVV10 single point of a slab in our DFT code (35 atoms): 15 s on 16 vCPUs (AMD EPYC)."]}